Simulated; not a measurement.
{"series": "Selective deposition: each precursor on a layer of BuPO₃H₂ [butylphosphonic acid] on bare C54-TiSi₂(001)", "what_changes": "the precursor", "about": "These values are gathered from the members' own records, and the series may have further members that aren't given here. A pair of members is compared in the methods that have both. The methods disagree on it if two put it in opposite orders, each by more than any stated margin, and it's otherwise too close to tell if one is within that margin. Signs are counted likewise. A percentage is null where the mean size is within the margin. Agreement between methods doesn't show that they're right.", "quantities": [{"quantity": "the whole precursor's adsorption energy on the full layer, in eV", "methods_and_checks": ["Plane-wave PAW DFT on slabs in the DFT code. Learned potentials proposed the structures, r²SCAN+rVV10 converged them, and any other method is a single point on those. Energies have no zero-point terms. Each member has the fastest of its searched reactions, by transition-state theory at 250 °C and 10 Pa, so the sort can change along the series. A product can fall back until its by-product leaves, or until a further step uses it up, which is assumed to take a second. An H atom that splits off an arriving molecule on a metal is assumed not to return. The layer is one packing in a small periodic cell, on an ideal slab, and a missing molecule repeats in every cell. A real layer has a range of gaps, and boundaries and dirt, and can spread aside to make room. A co-reactant can also change it, as by hydrolysing a silane's remaining ligands. So these numbers don't say whether a real film grows. No barrier in a layer has been checked against a measurement. Forty cases on layers were searched again, from another seed and with twice the effort. In r²SCAN+rVV10, 76 bound states moved by 0.06 eV on average (5% of the binding), and three were lower by 0.2 to 0.9 eV. 126 reactions' tops moved by 0.15 eV (13% of their mean distance from the gas's level): 12 were lower by 0.2 to 1.3 eV, and 14 higher by 0.2 to 1.0. So the fastest rate at 250 °C moved over a hundredfold on 17 of 75 faces. Both searches share their potentials and their rules for sites, and can miss the same path. These are calculated steps on ideal slabs, and no forecast of whether or where a film grows, even where the methods agree. A rule that we built on such steps called 22 of 50 published cases of selective deposition rightly (44%), where always saying “no selectivity” gets 25."], "members": [{"member": "Hf(NMe₂)₄ [tetrakis(dimethylamido)hafnium]", "r²SCAN+rVV10": -0.85, "rev-vdW-DF2": -0.73, "optB88-vdW": -1.14}, {"member": "HfCl₄ [hafnium tetrachloride]", "r²SCAN+rVV10": -1.36, "rev-vdW-DF2": -1.09, "optB88-vdW": -1.41}, {"member": "Ru(tmm)(CO)₃ [tricarbonyl(trimethylenemethane)ruthenium]", "r²SCAN+rVV10": -0.73, "rev-vdW-DF2": -0.62, "optB88-vdW": -0.95}], "agreement": {"margin": 0.1, "all methods": {"on_each_member's_sign": {"agree": 3, "disagree": 0}, "on_each_pair's_order": {"agree": 3, "disagree": 0}}, "rev-vdW-DF2 against r²SCAN+rVV10": {"on_each_member's_sign": {"agree": 3, "disagree": 0}, "on_each_pair's_order": {"agree": 3, "disagree": 0}, "mean_difference": 0.167, "mean_absolute_difference_as_percent_of_the_mean_size": 17.0, "mean_absolute_difference_in_changes_between_members_as_percent_of_their_mean_size": 25.4}, "optB88-vdW against r²SCAN+rVV10": {"on_each_member's_sign": {"agree": 3, "disagree": 0}, "on_each_pair's_order": {"agree": 3, "disagree": 0}, "mean_difference": -0.187, "mean_absolute_difference_as_percent_of_the_mean_size": 19.0, "mean_absolute_difference_in_changes_between_members_as_percent_of_their_mean_size": 38.1}}}, {"quantity": "the energy of the fastest reaction's top on the full layer, from the reactants, in eV", "methods_and_checks": ["Plane-wave PAW DFT on slabs in the DFT code. Learned potentials proposed the structures, r²SCAN+rVV10 converged them, and any other method is a single point on those. Energies have no zero-point terms. Each member has the fastest of its searched reactions, by transition-state theory at 250 °C and 10 Pa, so the sort can change along the series. A product can fall back until its by-product leaves, or until a further step uses it up, which is assumed to take a second. An H atom that splits off an arriving molecule on a metal is assumed not to return. The layer is one packing in a small periodic cell, on an ideal slab, and a missing molecule repeats in every cell. A real layer has a range of gaps, and boundaries and dirt, and can spread aside to make room. A co-reactant can also change it, as by hydrolysing a silane's remaining ligands. So these numbers don't say whether a real film grows. No barrier in a layer has been checked against a measurement. Forty cases on layers were searched again, from another seed and with twice the effort. In r²SCAN+rVV10, 76 bound states moved by 0.06 eV on average (5% of the binding), and three were lower by 0.2 to 0.9 eV. 126 reactions' tops moved by 0.15 eV (13% of their mean distance from the gas's level): 12 were lower by 0.2 to 1.3 eV, and 14 higher by 0.2 to 1.0. So the fastest rate at 250 °C moved over a hundredfold on 17 of 75 faces. Both searches share their potentials and their rules for sites, and can miss the same path. These are calculated steps on ideal slabs, and no forecast of whether or where a film grows, even where the methods agree. A rule that we built on such steps called 22 of 50 published cases of selective deposition rightly (44%), where always saying “no selectivity” gets 25."], "members": [{"member": "Hf(NMe₂)₄ [tetrakis(dimethylamido)hafnium]", "note": "[C₄H₁₀O₃P]H* + Hf(NMe₂)₄ → [C₄H₁₀O₃P]Hf(NMe₂)₃* + HNMe₂, where the inhibitor's group is in square brackets. Its top is a constrained structure, and no saddle. Somewhere on its path other bonds changed too, or an inhibitor was pushed up.", "r²SCAN+rVV10": -0.41, "rev-vdW-DF2": -0.34, "optB88-vdW": -0.83}, {"member": "HfCl₄ [hafnium tetrachloride]", "note": "[C₄H₉O₃P]H* + HfCl₄ → [C₄H₉O₃P]HfCl₃* + HCl, where the inhibitor's group is in square brackets.", "r²SCAN+rVV10": -0.75, "rev-vdW-DF2": -0.5, "optB88-vdW": -0.79}, {"member": "MoCl₅ [molybdenum pentachloride]", "note": "[C₄H₉O₃P]H* + MoCl₅ → [C₄H₉O₃P]MoCl₄* + HCl, where the inhibitor's group is in square brackets. Its top is a constrained structure, and no saddle. Its products apart lie higher still.", "r²SCAN+rVV10": -0.7, "rev-vdW-DF2": -0.26, "optB88-vdW": -0.64}, {"member": "MoO₂Cl₂ [dichlorodioxomolybdenum]", "note": "MoO₂Cl₂ → MoOCl₂* + O*. Its top is a constrained structure, and no saddle. Somewhere on its path other bonds changed too, or an inhibitor was pushed up.", "r²SCAN+rVV10": -0.24, "rev-vdW-DF2": 0.02, "optB88-vdW": -0.25}, {"member": "Ru(tmm)(CO)₃ [tricarbonyl(trimethylenemethane)ruthenium]", "note": "[C₄H₉O₃P]* + Ru(tmm)(CO)₃ → [C₄H₉O₃P]Ru(tmm)(CO)₂* + CO, where the inhibitor's group is in square brackets.", "r²SCAN+rVV10": 1.51, "rev-vdW-DF2": 1.59, "optB88-vdW": 1.16}], "agreement": {"margin": 0.1, "all methods": {"on_each_member's_sign": {"agree": 4, "disagree": 0, "too_close_to_tell": 1}, "on_each_pair's_order": {"agree": 7, "disagree": 1, "too_close_to_tell": 2}}, "rev-vdW-DF2 against r²SCAN+rVV10": {"on_each_member's_sign": {"agree": 4, "disagree": 0, "too_close_to_tell": 1}, "on_each_pair's_order": {"agree": 8, "disagree": 0, "too_close_to_tell": 2}, "mean_difference": 0.22, "mean_absolute_difference_as_percent_of_the_mean_size": 30.5, "mean_absolute_difference_in_changes_between_members_as_percent_of_their_mean_size": 18.5}, "optB88-vdW against r²SCAN+rVV10": {"on_each_member's_sign": {"agree": 5, "disagree": 0}, "on_each_pair's_order": {"agree": 7, "disagree": 1, "too_close_to_tell": 2}, "mean_difference": -0.152, "mean_absolute_difference_as_percent_of_the_mean_size": 24.4, "mean_absolute_difference_in_changes_between_members_as_percent_of_their_mean_size": 26.1}}}, {"quantity": "the whole precursor's adsorption energy on the layer with one molecule missing, in eV", "methods_and_checks": ["Plane-wave PAW DFT on slabs in the DFT code. Learned potentials proposed the structures, r²SCAN+rVV10 converged them, and any other method is a single point on those. Energies have no zero-point terms. Each member has the fastest of its searched reactions, by transition-state theory at 250 °C and 10 Pa, so the sort can change along the series. A product can fall back until its by-product leaves, or until a further step uses it up, which is assumed to take a second. An H atom that splits off an arriving molecule on a metal is assumed not to return. The layer is one packing in a small periodic cell, on an ideal slab, and a missing molecule repeats in every cell. A real layer has a range of gaps, and boundaries and dirt, and can spread aside to make room. A co-reactant can also change it, as by hydrolysing a silane's remaining ligands. So these numbers don't say whether a real film grows. No barrier in a layer has been checked against a measurement. Forty cases on layers were searched again, from another seed and with twice the effort. In r²SCAN+rVV10, 76 bound states moved by 0.06 eV on average (5% of the binding), and three were lower by 0.2 to 0.9 eV. 126 reactions' tops moved by 0.15 eV (13% of their mean distance from the gas's level): 12 were lower by 0.2 to 1.3 eV, and 14 higher by 0.2 to 1.0. So the fastest rate at 250 °C moved over a hundredfold on 17 of 75 faces. Both searches share their potentials and their rules for sites, and can miss the same path. These are calculated steps on ideal slabs, and no forecast of whether or where a film grows, even where the methods agree. A rule that we built on such steps called 22 of 50 published cases of selective deposition rightly (44%), where always saying “no selectivity” gets 25."], "members": [{"member": "Hf(NMe₂)₄ [tetrakis(dimethylamido)hafnium]", "r²SCAN+rVV10": -0.91, "rev-vdW-DF2": -0.82, "optB88-vdW": -1.26}, {"member": "HfCl₄ [hafnium tetrachloride]", "r²SCAN+rVV10": -1.94, "rev-vdW-DF2": -1.69, "optB88-vdW": -2.01}, {"member": "MoO₂Cl₂ [dichlorodioxomolybdenum]", "r²SCAN+rVV10": -1.57, "rev-vdW-DF2": -1.33, "optB88-vdW": -1.57}, {"member": "Ru(tmm)(CO)₃ [tricarbonyl(trimethylenemethane)ruthenium]", "r²SCAN+rVV10": -0.8, "rev-vdW-DF2": -0.65, "optB88-vdW": -1.01}], "agreement": {"margin": 0.1, "all methods": {"on_each_member's_sign": {"agree": 4, "disagree": 0}, "on_each_pair's_order": {"agree": 6, "disagree": 0}}, "rev-vdW-DF2 against r²SCAN+rVV10": {"on_each_member's_sign": {"agree": 4, "disagree": 0}, "on_each_pair's_order": {"agree": 6, "disagree": 0}, "mean_difference": 0.183, "mean_absolute_difference_as_percent_of_the_mean_size": 14.0, "mean_absolute_difference_in_changes_between_members_as_percent_of_their_mean_size": 14.0}, "optB88-vdW against r²SCAN+rVV10": {"on_each_member's_sign": {"agree": 4, "disagree": 0}, "on_each_pair's_order": {"agree": 6, "disagree": 0}, "mean_difference": -0.157, "mean_absolute_difference_as_percent_of_the_mean_size": 12.1, "mean_absolute_difference_in_changes_between_members_as_percent_of_their_mean_size": 29.2}}}, {"quantity": "the energy of the fastest reaction's top on the layer with one molecule missing, from the reactants, in eV", "methods_and_checks": ["Plane-wave PAW DFT on slabs in the DFT code. Learned potentials proposed the structures, r²SCAN+rVV10 converged them, and any other method is a single point on those. Energies have no zero-point terms. Each member has the fastest of its searched reactions, by transition-state theory at 250 °C and 10 Pa, so the sort can change along the series. A product can fall back until its by-product leaves, or until a further step uses it up, which is assumed to take a second. An H atom that splits off an arriving molecule on a metal is assumed not to return. The layer is one packing in a small periodic cell, on an ideal slab, and a missing molecule repeats in every cell. A real layer has a range of gaps, and boundaries and dirt, and can spread aside to make room. A co-reactant can also change it, as by hydrolysing a silane's remaining ligands. So these numbers don't say whether a real film grows. No barrier in a layer has been checked against a measurement. Forty cases on layers were searched again, from another seed and with twice the effort. In r²SCAN+rVV10, 76 bound states moved by 0.06 eV on average (5% of the binding), and three were lower by 0.2 to 0.9 eV. 126 reactions' tops moved by 0.15 eV (13% of their mean distance from the gas's level): 12 were lower by 0.2 to 1.3 eV, and 14 higher by 0.2 to 1.0. So the fastest rate at 250 °C moved over a hundredfold on 17 of 75 faces. Both searches share their potentials and their rules for sites, and can miss the same path. These are calculated steps on ideal slabs, and no forecast of whether or where a film grows, even where the methods agree. A rule that we built on such steps called 22 of 50 published cases of selective deposition rightly (44%), where always saying “no selectivity” gets 25."], "members": [{"member": "Hf(NMe₂)₄ [tetrakis(dimethylamido)hafnium]", "note": "[C₄H₉O₃P]H* + Hf(NMe₂)₄ → [C₄H₉O₃P]Hf(NMe₂)₃* + HNMe₂, where the inhibitor's group is in square brackets. Its top is a constrained structure, and no saddle. Somewhere on its path other bonds changed too, or an inhibitor was pushed up.", "r²SCAN+rVV10": -0.6, "rev-vdW-DF2": -0.32, "optB88-vdW": -0.83}, {"member": "HfCl₄ [hafnium tetrachloride]", "note": "HfCl₄ → HfCl₃* + Cl*. Somewhere on its path other bonds changed too, or an inhibitor was pushed up.", "r²SCAN+rVV10": -1.54, "rev-vdW-DF2": -1.38, "optB88-vdW": -1.58}, {"member": "MoCl₅ [molybdenum pentachloride]", "note": "MoCl₅ → its products* (Mo–Cl parted). It's taken to have no barrier, which DFT didn't test."}, {"member": "MoO₂Cl₂ [dichlorodioxomolybdenum]", "note": "MoO₂Cl₂ → MoO₂Cl* + Cl*. No top was located. Somewhere on its path other bonds changed too, or an inhibitor was pushed up."}, {"member": "Ru(tmm)(CO)₃ [tricarbonyl(trimethylenemethane)ruthenium]", "note": "[C₄H₁₀O₃P]* + Ru(tmm)(CO)₃ → [C₄H₁₀O₃P]Ru(tmm)(CO)₂* + CO, where the inhibitor's group is in square brackets.", "r²SCAN+rVV10": 1.05, "rev-vdW-DF2": 1.18, "optB88-vdW": 0.75}], "agreement": {"margin": 0.1, "all methods": {"on_each_member's_sign": {"agree": 3, "disagree": 0}, "on_each_pair's_order": {"agree": 3, "disagree": 0}}, "rev-vdW-DF2 against r²SCAN+rVV10": {"on_each_member's_sign": {"agree": 3, "disagree": 0}, "on_each_pair's_order": {"agree": 3, "disagree": 0}, "mean_difference": 0.19, "mean_absolute_difference_as_percent_of_the_mean_size": 17.9, "mean_absolute_difference_in_changes_between_members_as_percent_of_their_mean_size": 5.8}, "optB88-vdW against r²SCAN+rVV10": {"on_each_member's_sign": {"agree": 3, "disagree": 0}, "on_each_pair's_order": {"agree": 3, "disagree": 0}, "mean_difference": -0.19, "mean_absolute_difference_as_percent_of_the_mean_size": 17.9, "mean_absolute_difference_in_changes_between_members_as_percent_of_their_mean_size": 10.0}}}]}